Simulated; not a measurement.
{"series": "The size of Mo on a site of Ga in crystals with a gap, at the charge +1", "what_changes": "the host", "about": "These values are gathered from the members' own records, and the series may have further members that aren't given here. A pair of members is compared in the methods that have both. The methods disagree on it if two put it in opposite orders, each by more than any stated margin, and it's otherwise too close to tell if one is within that margin. Signs are counted likewise. A percentage is null where the mean size is within the margin. Agreement between methods doesn't show that they're right.", "quantities": [{"quantity": "the relaxation volume with the Fermi level tied to the conduction band's edge, in Å³", "methods_and_checks": ["Plane-wave PAW DFT, from supercells' stresses, with each method on its own lattice. Against measurements, and as a share of their mean size, HSE06 missed the volumes of 12 dopants in Si, Ge, GaAs and diamond by 20% on average, the pressure shifts of 16 levels in Si, Ge, GaAs and InP by 19%, and the traceless dipoles of 6 defects in Si and diamond by 26%, with every clear sign right. Most of those levels' shifts are largely the band's own. No other host was checked, and so no oxide or nitride."], "members": [{"member": "In0.5Ga0.5As ordered in (001) planes", "HSE06": 20.8, "DD-r²SCAN": 20.9, "r²SCAN": 20.3}, {"member": "wurtzite GaN", "HSE06": 10.8, "DD-r²SCAN": 10.9, "r²SCAN": 10.8}, {"member": "zinc-blende GaAs", "HSE06": 23.5, "DD-r²SCAN": 23.6, "r²SCAN": 23.1}, {"member": "zinc-blende GaP", "HSE06": 1.0, "DD-r²SCAN": 1.8, "r²SCAN": 1.6}, {"member": "β-Ga2O3", "HSE06": 12.1, "DD-r²SCAN": 12.2, "r²SCAN": 12.1}], "agreement": {"margin": 0.7, "all methods": {"on_each_member's_sign": {"agree": 5, "disagree": 0}, "on_each_pair's_order": {"agree": 10, "disagree": 0}}, "DD-r²SCAN against HSE06": {"on_each_member's_sign": {"agree": 5, "disagree": 0}, "on_each_pair's_order": {"agree": 10, "disagree": 0}, "mean_difference": 0.24, "mean_absolute_difference_as_percent_of_the_mean_size": 1.8, "mean_absolute_difference_in_changes_between_members_as_percent_of_their_mean_size": 2.5}, "r²SCAN against HSE06": {"on_each_member's_sign": {"agree": 5, "disagree": 0}, "on_each_pair's_order": {"agree": 10, "disagree": 0}, "mean_difference": -0.06, "mean_absolute_difference_as_percent_of_the_mean_size": 2.2, "mean_absolute_difference_in_changes_between_members_as_percent_of_their_mean_size": 4.7}}}]}